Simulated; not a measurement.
{"formula": "Fr3Sn2Br7", "space_group": "I4/mmm", "property": "orbital make-up of the electronic states", "method": {"name": "r²SCAN+rVV10, with Löwdin's projections of the states", "program": "our DFT code", "known_error": "In our tests on 61 crystals, our DFT code and VASP agreed within 0.05 eV on a centre and 1 point on a share nine times in ten, but another choice of orbitals often changes a share by 10 to 60% of itself, and typically moves a centre by 0.1 eV, or by 0.3 for an early metal's d and 0.7 for a metal's p."}, "notes": ["Our DFT code projects the states on free atoms' orbitals, made orthogonal by Löwdin's method, and our own script averages over energy, so counts and shares are approximate.", "A shell's centre is the mean energy of the middle 80% of its filled states, over all its element's atoms, and its marks are the means around their 10% and 90% points. Its count includes its share of the bonds, so a formally empty shell has one too.", "Energies are from the valence-band top, and states are counted down to −17 eV. A shell may have gaps between its marks, so its centre is a mean and needn't be a level. Weight in a distant band can pull a mark far out, and the centre too.", "The shares of the highest filled and the lowest empty state are means over any states that are degenerate with them. Those within 0.3 eV can differ, since a flatter band nearby can outweigh that state.", "The rest of the states lies in shells that aren't named, such as most elements' outer s, or in no orbital, as between the atoms. Most metals' empty p shells aren't projected on, so their neighbours' counts and shares take in part of that weight.", "These states are calculated without spin–orbit coupling, which would split Br 4p and Sn 5p.", "The remaining notes are on the crystal's structure and ground state.", "Nearly all the compounds of Fr from which the hull is built are copies of like elements' compounds, so a missing competing phase is likelier than usual.", "With spin–orbit coupling a gap in r²SCAN+rVV10 is usually too narrow, so it needn't be nearer the real one than the gap without."], "caution": "The crystal's structure or ground state is in some doubt; see the notes after the results.", "values": {"filled_shells": {"Sn 5s": {"electrons_per_atom": 1.9, "centre_eV": -6.14, "lower_mark_eV": -9.4, "upper_mark_eV": -1.2}, "Sn 5p": {"electrons_per_atom": 1.6, "centre_eV": null, "lower_mark_eV": null, "upper_mark_eV": -2.5}, "Br 4p": {"electrons_per_atom": 5.5, "centre_eV": -3.41, "lower_mark_eV": -5.3, "upper_mark_eV": -2.6}}, "shares_within_0.3_eV_of_the_valence_band_top_percent": {"Br 4p": 52, "Sn 5s": 37, "Sn 5p": 8, "the rest": 3}, "shares_within_0.3_eV_of_the_conduction_band_bottom_percent": {"Sn 5p": 82, "Br 4p": 4, "the rest": 14}, "shares_of_the_highest_filled_state_percent": {"Br 4p": 56, "Sn 5s": 40, "Sn 5p": 2, "the rest": 2}, "shares_of_the_lowest_empty_state_percent": {"Sn 5p": 84, "Br 4p": 2, "the rest": 15}}, "structure": {"cell": {"a": 5.773, "c": 29.65}, "sites": [["Fr", "2a", 0, 0, 0], ["Fr", "4e", 0, 0, 0.1803], ["Sn", "4e", 0, 0, 0.4007], ["Br", "2b", 0, 0, 0.5], ["Br", "4e", 0, 0, 0.3027], ["Br", "8g", 0, 0.5, 0.0953]], "relaxed_in": "r²SCAN+rVV10", "starting_structure": "a guess, made by putting other elements into another crystal's structure, with its cell estimated from like compounds, by learned potentials and a fit to DFT's volumes"}, "ground_state": {"method": "r²SCAN+rVV10", "program": "our DFT code", "energy_above_hull_meV_per_atom": 5, "magnetic_order": "none"}, "notes_on_the_results": {"notes": ["Part of Sn 5p lies far down, among the s bands, which pull its lower mark down to −15.8 eV, and can pull its centre too, which comes out at −5.95 eV, so neither is given as a value.", "The remaining notes are on the crystal's structure and ground state.", "At its size, the gap in r²SCAN+rVV10 is typically 20 to 40% too narrow, by our tests, and can be under half the real one."]}, "run_times": {"this_property": ["Our DFT code, r²SCAN+rVV10 single point with density of states (12 atoms, 5×5×5 k-mesh, 10×10×10 k-mesh for the density of states): 40 s on 16 vCPUs (Intel Xeon)."]}}